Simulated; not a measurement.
{"formula": "Li4RaBi2", "space_group": "R-3m", "property": "band gap", "method": {"name": "HSE06, without phonons or spin–orbit coupling, but for the values that name the coupling", "program": "dft", "known_error": "In our tests on 56 compounds of Tl, Pb or Bi, HSE06 without spin–orbit coupling missed the measured gap by 0.5 eV on average, and was usually too wide."}, "notes": ["The change that spin–orbit coupling makes to the gap is from HSE06 made self-consistent with it.", "The gap with the coupling is the one to compare with measurement.", "In our tests on 16 gaps under 4 eV, HSE06 with the coupling was 0.2 eV narrower than measured on average, and it can be 1 eV narrower in an ionic crystal.", "Coordinates of k are in the reciprocal axes of the conventional cell.", "The remaining notes are on the crystal's structure and ground state.", "Nearly all the compounds of Ra from which the hull is built are copies of like elements' compounds, so a missing competing phase is likelier than usual.", "The ground state's two gaps alone don't show whether spin–orbit coupling has inverted the bands."], "caution": "Some of these results are doubtful; see the notes after them.", "values": {"band_gap_eV": 0.85, "gap_type": "indirect", "valence_top_at": "Γ", "conduction_bottom_at": "zone-boundary point k = (0, 0.5, 1)", "least_direct_gap_eV": 0.95, "least_direct_gap_at": "Γ", "band_gap_with_spin_orbit_eV": 0.24, "least_direct_gap_with_spin_orbit_eV": 0.34}, "structure": {"cell": {"a": 4.884, "c": 27.253}, "sites": [["Li", "6c", 0, 0, 0.1377], ["Li", "6c", 0, 0, 0.4362], ["Ra", "3a", 0, 0, 0], ["Bi", "6c", 0, 0, 0.2433]], "relaxed_in": "r²SCAN+rVV10", "starting_structure": "a guess, made by putting other elements into another crystal's structure, with its cell estimated from like compounds, by learned potentials and a fit to DFT's volumes"}, "ground_state": {"method": "r²SCAN+rVV10", "program": "dft", "energy_above_hull_meV_per_atom": 0, "band_gap_eV": 0.72, "band_gap_with_spin_orbit_eV": 0.18, "magnetic_order": "none"}, "notes_on_the_results": {"notes": ["In so narrow a gap the coupling may have inverted the bands, which this calculation doesn't check."]}, "run_times": {"this_property": ["HSE06 single point with band energies (7 atoms, 100 k-points, bands at 1 k-point): 12 s on 16 vCPUs (Intel Xeon).", "HSE06+SOC single point (7 atoms, 100 k-points): 39 min on 32 vCPUs (Intel Xeon).", "HSE06+SOC single point with band energies, 2 runs (7 atoms, 100 k-points, bands at 3 k-points): 47 min each on 32 vCPUs (Intel Xeon).", "Together these used 71 vCPU-hours."]}}